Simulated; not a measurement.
{"material": "amorphous Sr₄₈Si₄₇Ti₅ oxynitride with 27% N", "family": "silicate, aluminate and oxynitride glasses", "design": {"Al": 0, "Mg": 0, "Sr": 48, "La": 0, "Y": 0, "Sc": 0, "Ta": 0, "Ti": 5, "nitrogen": 27}, "nominal_atomic_percent": {"Sr": 20.52, "Si": 20.09, "Ti": 2.14, "O": 41.79, "N": 15.46}, "method": "One small cell of this glass, which a learned potential quenched from the melt. r²SCAN in the DFT code relaxed the atoms without spin, in a cell whose volume the potential had set, and HSE06 was run on the result. A gap lies between a cell's highest filled and lowest empty levels at Γ, so tail and defect states count. The formation energy is from the elements' crystals and O₂ and N₂ molecules, with no correction. The quench is many orders of magnitude faster than any real melt's, and the glass has no hydrogen or pores, so a deposited film may be denser or lighter. This composition may crystallise, unmix or lose nitrogen when it is really melted.", "check_against_measurements": "None of these values has been checked against measurements.", "atoms_in_the_cell": {"N": 12, "O": 32, "Si": 16, "Sr": 16, "Ti": 1}, "shows_crystalline_order": false, "formation_energy_ev_per_atom": -2.582, "r2scan_gap_ev": 3.045, "hse06_gap_ev": 3.942, "relaxation": {"converged": true, "steps": 6, "energy_change_ev": -0.133, "largest_force_left_ev_per_angstrom": 0.057}, "structure_from_the_learned_potential": {"cubic_cell_side_angstrom": 10.527, "positions_angstrom": {"N": [[0.784, 7.047, 2.106], [2.816, 5.808, 0.495], [1.955, 4.792, 6.397], [6.372, 10.417, 3.532], [8.709, 6.2, 2.733], [1.68, 10.501, 8.783], [3.594, 10.386, 4.285], [5.486, 0.753, 6.127], [2.446, 3.683, 9.048], [1.541, 2.108, 6.785], [7.714, 10.036, 7.613], [10.473, 0.282, 6.308]], "O": [[0.348, 5.911, 4.525], [8.976, 7.929, 5.918], [10.127, 9.662, 0.086], [7.363, 3.529, 0.361], [4.085, 3.064, 7.029], [4.809, 4.074, 0.143], [6.279, 1.533, 8.601], [10.412, 8.498, 8.332], [8.136, 3.668, 3.544], [3.045, 5.829, 4.107], [5.24, 8.615, 5.322], [9.991, 1.639, 8.715], [9.498, 1.848, 2.096], [1.454, 1.313, 3.944], [6.904, 5.792, 4.669], [4.211, 5.753, 8.618], [2.096, 7.455, 5.923], [4.938, 9.758, 8.406], [3.448, 1.754, 2.083], [4.575, 2.956, 4.438], [1.773, 8.123, 10.163], [5.311, 8.461, 1.775], [5.927, 0.404, 0.861], [8.695, 4.197, 8.006], [6.609, 6.081, 10.402], [6.448, 3.38, 6.167], [2.093, 10.042, 2.087], [6.18, 4.891, 2.298], [0.096, 4.232, 2.614], [7.86, 9.282, 1.656], [10.035, 2.577, 4.75], [0.152, 6.07, 10.18]], "Si": [[6.311, 4.717, 0.661], [2.473, 3.49, 7.332], [0.704, 1.563, 5.378], [5.132, 2.453, 5.867], [5.204, 10.171, 4.734], [0.692, 1.002, 7.856], [1.375, 6.702, 0.569], [9.617, 3.012, 3.174], [2.769, 0.628, 3.058], [0.741, 9.306, 9.536], [1.866, 5.987, 5.229], [6.109, 0.154, 7.704], [7.491, 5.19, 3.292], [6.297, 9.76, 1.947], [10.37, 5.939, 2.932], [3.483, 4.824, 9.8]], "Sr": [[9.947, 3.748, 9.998], [3.079, 9.594, 6.662], [4.783, 5.508, 5.806], [8.129, 0.728, 10.248], [3.243, 8.077, 3.072], [8.954, 5.476, 6.085], [8.69, 7.384, 0.393], [8.37, 2.013, 6.784], [2.869, 4.031, 2.551], [7.397, 8.153, 4.172], [4.754, 7.779, 10.011], [3.897, 1.182, 10.08], [10.295, 10.039, 2.411], [6.022, 2.217, 2.605], [6.364, 3.986, 8.496], [1.504, 6.491, 8.157]], "Ti": [[9.285, 9.302, 7.006]]}}, "structure_relaxed_by_dft": {"cubic_cell_side_angstrom": 10.527, "positions_angstrom": {"N": [[0.79, 7.042, 2.087], [2.837, 5.806, 0.49], [2.001, 4.804, 6.401], [6.394, 10.427, 3.532], [8.706, 6.205, 2.739], [1.673, 10.49, 8.782], [3.61, 10.378, 4.249], [5.466, 0.754, 6.13], [2.429, 3.711, 9.047], [1.542, 2.101, 6.816], [7.703, 9.993, 7.576], [10.473, 0.275, 6.299]], "O": [[0.359, 5.949, 4.524], [8.988, 7.929, 5.898], [10.132, 9.638, 0.103], [7.387, 3.539, 0.351], [4.086, 3.073, 7.04], [4.828, 4.075, 0.119], [6.33, 1.494, 8.599], [10.417, 8.473, 8.355], [8.137, 3.677, 3.553], [3.044, 5.868, 4.115], [5.247, 8.633, 5.316], [9.962, 1.603, 8.699], [9.488, 1.83, 2.168], [1.456, 1.357, 3.954], [6.874, 5.779, 4.652], [4.223, 5.755, 8.612], [2.073, 7.456, 5.958], [4.931, 9.749, 8.423], [3.439, 1.782, 2.09], [4.56, 2.975, 4.452], [1.792, 8.111, 10.176], [5.272, 8.515, 1.774], [5.922, 0.45, 0.874], [8.697, 4.218, 7.959], [6.623, 6.086, 10.406], [6.443, 3.365, 6.186], [2.047, 10.09, 2.105], [6.186, 4.9, 2.287], [0.091, 4.238, 2.635], [7.828, 9.287, 1.589], [10.041, 2.62, 4.798], [0.174, 6.033, 10.173]], "Si": [[6.325, 4.714, 0.652], [2.48, 3.481, 7.334], [0.709, 1.57, 5.392], [5.122, 2.461, 5.874], [5.214, 10.182, 4.727], [0.676, 0.982, 7.858], [1.384, 6.678, 0.557], [9.624, 3.018, 3.206], [2.759, 0.656, 3.067], [0.751, 9.293, 9.557], [1.873, 6.002, 5.241], [6.094, 0.132, 7.697], [7.489, 5.186, 3.288], [6.289, 9.785, 1.937], [10.371, 5.945, 2.931], [3.497, 4.826, 9.789]], "Sr": [[9.974, 3.743, 9.899], [3.071, 9.604, 6.632], [4.762, 5.501, 5.815], [8.122, 0.693, 10.256], [3.219, 8.115, 3.052], [8.97, 5.446, 6.043], [8.724, 7.384, 0.376], [8.36, 1.996, 6.76], [2.873, 4.052, 2.588], [7.359, 8.144, 4.171], [4.77, 7.761, 10.032], [3.872, 1.145, 10.105], [10.263, 10.03, 2.43], [6.012, 2.21, 2.62], [6.371, 3.936, 8.493], [1.526, 6.48, 8.155]], "Ti": [[9.296, 9.259, 7.006]]}}, "run_times": ["a learned potential's quench at 7 K/ps in LAMMPS, 4 melts to a run, 4 runs (400 to 402 atoms): 3,900 to 4,089 s each on 4 vCPUs (AMD EPYC, Intel Xeon).", "a learned potential's quench of 6 small cells in LAMMPS (80 atoms): 230 s on 4 vCPUs (Intel Xeon).", "r²SCAN relaxation, 6 runs (77 to 80 atoms): 29 to 173 s each on 16 vCPUs (AMD EPYC, Intel Xeon).", "r²SCAN single point, 6 runs (77 to 80 atoms): 6 to 10 s each on 16 vCPUs (AMD EPYC).", "HSE06 single point, 6 runs (77 to 80 atoms): 14 to 61 s each on 16 vCPUs (AMD EPYC, Intel Xeon)."]}